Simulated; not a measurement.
{"formula": "CmSbSe", "space_group": "P4/nmm", "property": "magnetic ground state among collinear orders", "method": {"name": "r²SCAN+rVV10", "program": "dft", "known_error": "On compounds of Ce, Yb and the actinides in our tests, it told rightly whether a magnet has a net moment or is an antiferromagnet in 29 of 41, and gave moments to 30 of 43 that have no magnetic order."}, "notes": ["The moments are spins alone, and a site's is that within a sphere whose radius is about 0.4 of its atom's shortest bond.", "The values with spin–orbit coupling rest on a further run, with no atom moved and the spins started along c. All the others leave it out.", "Nearly all the compounds of Cm from which the hull is built are copies of like elements' compounds, so a missing competing phase is likelier than usual."], "caution": "Some of these results are doubtful; see the notes after them.", "structure": {"origin_choice": 2, "cell": {"a": 4.168, "c": 8.96}, "sites": [["Cm", "2c", 0.25, 0.25, 0.2961], ["Sb", "2a", 0.75, 0.25, 0], ["Se", "2c", 0.25, 0.25, 0.6266]], "relaxed_in": "r²SCAN+rVV10", "starting_structure": "a guess, made by putting other elements into another crystal's structure, with its cell estimated from like compounds, by learned potentials and a fit to DFT's volumes"}, "values": {"magnetic_order": "antiferromagnetic", "kind_of_order_is_decided_in_this_method": true, "net_moment_μB_per_formula_unit": 0.0, "site_moments_μB": {"Cm": [6.79, -6.79]}, "with_spin_orbit": {"sizes_of_spin_moments_μB": {"Cm": 6.63}}, "without_it_on_the_same_k_points": {"sizes_of_spin_moments_μB": {"Cm": 6.79}}, "list_of_orders": [{"order": "the ground state's order (spins opposed in half of the Cm–Cm pairs at 4.17 Å, half at 4.69 Å, all at 5.90 Å and half at 6.07 Å)", "energy_meV_per_magnetic_atom": -11.8}, {"order": "spins opposed in none of the Cm–Cm pairs at 4.17 Å, all at 4.69 Å, none at 5.90 Å and all at 6.07 Å", "energy_meV_per_magnetic_atom": -10.0}, {"order": "spins opposed in all of the Cm–Cm pairs at 4.17 Å, half at 4.69 Å, none at 5.90 Å and half at 6.07 Å", "energy_meV_per_magnetic_atom": -7.3}, {"order": "spins opposed in none of the Cm–Cm pairs at 4.17 Å, none at 4.69 Å, none at 5.90 Å and all at 6.07 Å", "energy_meV_per_magnetic_atom": -5.1}, {"order": "parallel spins", "energy_meV_per_magnetic_atom": 0}]}, "ground_state": {"method": "r²SCAN+rVV10", "program": "dft", "energy_above_hull_meV_per_atom": 0}, "notes_on_the_results": {"notes": ["By their coarse meshes of k-points, the list's energies can be several meV off.", "Spins are opposed in half of the Cm–Cm pairs at 4.17 Å and in half at 4.69 Å. The spins form (100) layers 2.1 Å apart, two up and two down. The pairs that Se bridges at over 140° are Cm–Se–Cm at 5.90 Å (154°), all opposed.", "This is the lowest state found from six collinear starts. The list's distances and energies, per Cm, are from rougher runs with fewer k-points, on the structure relaxed from parallel spins. With the full k-points, and relaxed only where that promised a gain, this state lies 12.1 meV per Cm below parallel spins. Relaxing this order promised next to no gain, so its structure is the one to which the parallel start relaxed. The list leaves out further states, from −3.3 up.", "r²SCAN+rVV10 can choose the wrong magnetic order in a metal."]}}